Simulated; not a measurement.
{"material": "C2/m AlNbO₄(110) on Fm-3m PbSe(110)", "family": "junctions of semiconductors and insulators", "design": {"substrate": "PbSe", "film": "AlNbO4", "fit": 1}, "method": "One abrupt interface between two stoichiometric slabs in vacuum, at 0 K, with the film strained to the substrate. Indices are on the axes of each space group's standard setting. Each crystal was relaxed beforehand in r²SCAN+rVV10 in VASP. The learned potential PET-MAD ranked its faces and endings, and with D3 chose the arrangement, and but for magnetic metals and some other magnets set the film's thinning and inner displacements and each slab's far face, which DFT holds as they are. r²SCAN+rVV10 in our DFT code (PAW, 480 eV, dipole correction) relaxed up to 6 Å on each side of the interface, and the same atoms of each slab alone, for up to three pairs of endings. The values are those of the pair with the highest work of separation less the cost of its two cuts, which is the potential's less what the bare slabs gain in DFT. Band edges are those of the unstrained bulk crystals in HSE06, plus any spin–orbit shift, lined up by the atoms' potentials in each slab's middle, and followed to the interface along any field there. The spin–orbit shifts of PbSe are HSE06's own, on that build. They're how far the whole zone's edges move, against the mean potential, when the coupling is turned on. The spin–orbit shifts of AlNbO₄ are from r²SCAN in VASP.", "check_against_measurements": {"summary": "The valence offsets were compared with published measurements on 103 pairs, whatever face was measured, and the conduction offsets on 40, many of them derived from measured gaps. They were 0.91 and 0.93 eV off (root mean square). Half of the valence offsets were within 0.38 eV, but 19 missed by over 1 eV, and the worst by 3.9 eV. Sorted afterwards, those with a face that is said to be made neutral by a partly filled plane, or with a warning of a field, did no better than predicting no change, and those with a gap of over 6 eV were about 1.2 eV off. The work and the dipole are unchecked. About a fifth of the library was added after this comparison: most of its magnets, ordered alloys and semimetals, every crystal of over 24 atoms, and those with Pr, Nd or a noble gas.", "properties": {"valence offset": {"bar": "missed, with a mean error in a change of 0.92 eV, against a bar of 0.35 and 1.76 for predicting no change", "least_change_taken_as_resolved": "0.95 eV"}, "conduction offset": {"bar": "missed, with a mean error in a change of 0.70 eV, against a bar of 0.35 and 1.42 for predicting no change", "least_change_taken_as_resolved": "0.95 eV"}}}, "known_limit": "Our DFT code often warns that a k-mesh, which is shifted off Γ, lacks the crystal's symmetry. For 107 bulk crystals with that warning, the HSE06 gaps were within 0.1 eV of VASP's. Its effect on the slabs is untested.", "warnings": ["Nothing tests how far the two crystals would react in time, or whether this interface could be grown. Other faces, endings or oxygen contents can give very different values."], "caution": "Some of these results are doubtful; see the notes after them.", "substrate": {"formula": "PbSe", "space_group": "Fm-3m", "lattice_lengths_A": [6.145, 6.145, 6.145], "face": "(110)", "cells_in_the_ending": 1, "outer_planes_before_relaxing": "PbSe, PbSe at 2.2 Å", "on_the_relaxed_bare_face": "each element's outermost atom lies at a depth of 0.0 Å for Se and 0.0 Å for Pb", "hse06_gap_eV": 0.15, "r2scan_rvv10_gap_without_spin_orbit_coupling_eV": 0.57, "spin_orbit_coupling_included": true, "bare_ionisation_energy_eV": 4.63, "bare_electron_affinity_eV": 4.47}, "film": {"formula": "AlNbO4", "space_group": "C2/m", "lattice_lengths_A": [12.107, 3.755, 6.469], "face": "(110)", "cells_in_the_ending": 1, "outer_planes_before_relaxing": "O, AlO at 0.4 Å, NbO₂ at 0.9 Å, NbO₂ at 1.6 Å", "on_the_relaxed_bare_face": "each element's outermost atom lies at a depth of 0.0 Å for O, 0.7 Å for Al and 0.9 Å for Nb", "note": "The lattice lengths are the unstrained crystal's, and the bare levels the strained film's.", "hse06_gap_eV": 5.11, "r2scan_rvv10_gap_without_spin_orbit_coupling_eV": 4.04, "spin_orbit_coupling_included": true, "bare_ionisation_energy_eV": 8.36, "bare_electron_affinity_eV": 3.25}, "fit": "2 cells of AlNbO₄(110) on 3 of PbSe(110), with [1-12] along [1-1-2], in 80.1 Å² and 210 atoms; the film is strained by +3.6% and −1.4% in the plane and −1.0% along its normal", "values": {"valence_offset_eV": -3.22, "conduction_offset_eV": 1.73, "work_of_separation_J_per_m2": 0.86, "shortest_distance_across_A": 2.35, "interface_dipole_eV": 0.51, "alignment": "straddling (type I), with the lower conduction edge in PbSe and the higher valence edge in PbSe"}, "standard_errors": {}, "definitions": {"valence_offset_eV": "The film's valence edge less the substrate's.", "conduction_offset_eV": "The film's conduction edge less the substrate's.", "work_of_separation_J_per_m2": "The energy to part the interface into two relaxed slabs, with the film still strained.", "shortest_distance_across_A": "The shortest distance between an atom of the substrate and one of the film.", "interface_dipole_eV": "How far joining raises the film's levels against the substrate's, from where a common vacuum level puts them."}, "search": ["the learned potential PET-MAD, with D3's dispersion, relaxed 32 placings, and has a work of separation of 0.88 J/m² for this one", "PbSe ends, before relaxing and in one cell of its face, in PbSe, PbSe at 2.2 Å", "AlNbO₄ ends, before relaxing and in one cell of its face, in O, AlO at 0.4 Å, NbO₂ at 0.9 Å, NbO₂ at 1.6 Å"], "other_endings": [], "bonding": "shortest distance across 2.35 Å (O–Pb, the film's atom first); contacts within 1.17 times their covalent radii and 0.7 Å of both atoms' shortest: O–Pb 3.7 per nm² at 2.35–2.45 Å, Nb–Se 2.5 per nm² at 2.72–2.74 Å", "structure": {"cell_A": [[4.345, 6.145, 0.0], [-8.69, 6.145, 0.0], [0.0, 0.0, 57.6]], "symbols": "Pb Se Pb Se Pb Se Pb Se Pb Se Pb Se Pb Se Pb Se Pb Se Pb Se Pb Se Pb Se Pb Se Pb Se Pb Se Pb Se Pb Se Pb Se Pb Se Pb Se Pb Se Pb Se Pb Se Pb Se Pb Se Pb Se Pb Se Pb Se Pb Se Pb Se Pb Se Pb Se Pb Se O O Al O Nb O O Nb O Al O O O O Al O Nb O O Nb O Al O O O O Al O Nb O O Nb O Al O O O O Al O Nb O O Nb O Al O O O O Al O Nb O O Nb O Al O O O O Al O Nb O O Nb O Al O O O O Al O Nb O O Nb O Al O O O O Al O Nb O O Nb O Al O O O O Al O Nb O O Nb O Al O O O O Al O Nb O O Nb O Al O O O O Al O Nb O O Nb O Al O O O O Al O Nb O O Nb O Al O O", "substrate_atoms": 66, "positions_from_the_learned_potential_A": [[-4.34, 6.34, 7.02], [-4.35, 9.13, 6.98], [-2.18, 9.23, 8.92], [-2.17, 6.14, 8.95], [-4.34, 6.17, 11.33], [-4.34, 9.18, 11.33], [-2.17, 9.22, 13.41], [-2.17, 6.14, 13.41], [-4.35, 6.14, 15.59], [-4.35, 9.22, 15.59], [-2.17, 9.22, 17.76], [-2.17, 6.14, 17.76], [-4.35, 6.14, 19.93], [-4.35, 9.22, 19.93], [-2.17, 9.22, 22.1], [-2.17, 6.14, 22.1], [-4.37, 6.15, 24.27], [-4.22, 9.18, 24.32], [-2.14, 9.22, 26.49], [-2.06, 6.22, 26.75], [-4.25, 6.24, 28.78], [-4.65, 9.19, 28.67], [0.0, 0.2, 7.02], [-0.0, 2.99, 6.98], [2.17, 3.08, 8.92], [-6.52, 6.14, 8.95], [0.0, 0.03, 11.33], [0.0, 3.04, 11.33], [2.17, 3.07, 13.41], [-6.52, 6.14, 13.41], [0.0, 0.0, 15.59], [0.0, 3.07, 15.59], [2.17, 3.07, 17.76], [-6.52, 6.14, 17.76], [0.0, 0.0, 19.93], [0.0, 3.07, 19.93], [2.17, 3.07, 22.1], [-6.52, 6.14, 22.1], [4.32, 6.15, 24.29], [0.02, 3.05, 24.12], [2.07, 3.04, 26.53], [-6.48, 6.11, 26.52], [4.26, 6.12, 28.37], [0.01, 2.94, 28.48], [0.0, 6.34, 7.02], [-0.0, 9.13, 6.98], [-2.18, 3.08, 8.92], [2.17, 6.14, 8.95], [0.0, 6.17, 11.33], [0.0, 9.18, 11.33], [-2.17, 3.07, 13.41], [2.17, 6.14, 13.41], [0.0, 6.14, 15.59], [-4.35, 3.07, 15.59], [-2.17, 3.07, 17.76], [2.17, 6.14, 17.76], [0.0, 6.14, 19.93], [-4.35, 3.07, 19.93], [-2.17, 3.07, 22.1], [2.17, 6.14, 22.1], [-0.01, 6.16, 24.29], [-0.09, 9.22, 24.28], [-2.08, 3.08, 26.57], [2.1, 6.15, 26.27], [0.11, 6.23, 28.74], [-3.94, 3.03, 28.73], [-6.86, 8.14, 50.62], [-4.29, 7.12, 50.24], [-6.12, 6.56, 49.98], [-1.33, 5.82, 50.19], [-3.08, 5.61, 49.72], [-5.23, 4.9, 49.88], [-5.17, 9.88, 49.29], [-0.8, 9.21, 49.2], [-2.58, 8.88, 48.97], [-4.28, 8.37, 48.74], [-6.01, 7.47, 48.4], [-3.19, 6.32, 48.06], [1.74, 3.31, 47.17], [-4.26, 8.41, 46.84], [-6.07, 7.72, 46.55], [-1.21, 7.02, 46.27], [-2.96, 6.66, 46.16], [-5.18, 6.11, 46.05], [-2.92, 4.87, 45.66], [-5.14, 4.3, 45.51], [-2.55, 10.09, 45.39], [-4.23, 9.42, 45.17], [-6.02, 8.69, 44.94], [-3.37, 7.68, 44.6], [-4.79, 4.46, 43.6], [-4.32, 9.59, 43.27], [-6.1, 8.87, 43.04], [-1.27, 8.2, 42.81], [-3.02, 7.83, 42.69], [-5.24, 7.27, 42.55], [-2.98, 6.05, 42.13], [-5.2, 5.48, 41.98], [-0.44, 5.12, 41.86], [-2.12, 4.45, 41.63], [2.61, 3.72, 41.4], [-3.43, 8.86, 41.07], [-4.85, 5.64, 40.07], [-2.2, 4.63, 39.73], [2.53, 3.9, 39.51], [-1.33, 9.38, 39.28], [-3.08, 9.01, 39.16], [-5.3, 8.44, 39.01], [-3.04, 7.23, 38.59], [-5.26, 6.66, 38.45], [-0.5, 6.3, 38.33], [-2.18, 5.63, 38.1], [-3.97, 4.9, 37.87], [-3.49, 10.04, 37.54], [-4.91, 6.82, 36.53], [-2.26, 5.81, 36.2], [-4.05, 5.08, 35.97], [0.79, 4.41, 35.75], [-3.14, 10.19, 35.62], [-5.37, 9.64, 35.48], [-3.09, 8.39, 35.09], [-5.32, 7.85, 34.94], [-0.53, 7.47, 34.81], [-2.22, 6.81, 34.64], [-4.04, 6.08, 34.34], [-1.34, 5.05, 33.96], [-4.98, 8.11, 33.02], [-2.31, 6.98, 32.79], [-4.08, 6.22, 32.49], [-5.75, 5.64, 32.17], [-1.02, 5.31, 32.05], [-3.2, 4.67, 31.85], [-3.07, 9.63, 31.44], [-5.27, 9.02, 31.35], [-0.56, 8.65, 31.48], [-2.24, 7.98, 31.31], [-3.97, 7.31, 30.93], [-1.49, 6.43, 30.48], [-0.35, 8.14, 50.62], [2.22, 7.12, 50.24], [0.39, 6.56, 49.98], [-7.84, 5.82, 50.19], [3.43, 5.61, 49.72], [1.29, 4.9, 49.88], [-3.0, 3.73, 49.29], [1.38, 3.06, 49.2], [-0.4, 2.73, 48.97], [-2.11, 2.23, 48.74], [0.51, 7.47, 48.4], [3.33, 6.32, 48.06], [-0.43, 9.45, 47.17], [-2.09, 2.26, 46.84], [0.45, 7.72, 46.55], [-7.73, 7.02, 46.27], [3.56, 6.66, 46.16], [1.34, 6.11, 46.05], [-5.09, 11.02, 45.66], [1.37, 4.3, 45.51], [-0.38, 3.94, 45.39], [-2.06, 3.27, 45.17], [0.5, 8.69, 44.94], [-1.2, 1.53, 44.6], [1.72, 4.46, 43.6], [-2.15, 3.45, 43.27], [0.41, 8.87, 43.04], [0.9, 2.05, 42.81], [-0.85, 1.69, 42.69], [1.28, 7.27, 42.55], [3.54, 6.05, 42.13], [1.31, 5.48, 41.98], [-6.96, 5.12, 41.86], [-4.29, 10.6, 41.63], [-3.91, 3.72, 41.4], [-1.26, 2.71, 41.07], [1.66, 5.64, 40.07], [-4.38, 10.77, 39.73], [-3.99, 3.9, 39.51], [0.85, 3.23, 39.28], [-0.91, 2.87, 39.16], [-3.13, 2.3, 39.01], [-0.87, 1.08, 38.59], [1.26, 6.66, 38.45], [-7.02, 6.3, 38.33], [-4.35, 11.78, 38.1], [2.55, 4.9, 37.87], [-1.32, 3.89, 37.54], [1.61, 6.82, 36.53], [-4.44, 11.95, 36.2], [2.47, 5.08, 35.97], [-5.73, 4.41, 35.75], [-0.97, 4.05, 35.62], [-3.19, 3.5, 35.46], [-0.92, 2.25, 35.1], [1.21, 7.85, 34.94], [-7.06, 7.47, 34.81], [-0.05, 0.65, 34.59], [2.5, 6.07, 34.31], [-3.54, 11.21, 33.96], [1.6, 8.06, 33.03], [-0.12, 0.89, 32.71], [2.44, 6.29, 32.42], [0.75, 5.68, 32.1], [-3.18, 11.46, 32.03], [-5.36, 10.85, 31.83], [-0.94, 3.51, 31.44], [-3.13, 2.83, 31.38], [1.65, 2.58, 31.19], [-0.06, 1.87, 31.14], [2.5, 7.4, 30.82], [-7.91, 6.41, 30.5]], "relaxed_positions_A": [[-4.34, 6.34, 7.02], [-4.35, 9.13, 6.98], [-2.18, 9.23, 8.92], [-2.17, 6.14, 8.95], [-4.34, 6.17, 11.33], [-4.34, 9.18, 11.33], [-2.17, 9.22, 13.41], [-2.17, 6.14, 13.41], [-4.35, 6.14, 15.59], [-4.35, 9.22, 15.59], [-2.17, 9.22, 17.76], [-2.17, 6.14, 17.76], [-4.35, 6.14, 19.93], [-4.35, 9.22, 19.93], [-2.17, 9.22, 22.1], [-2.17, 6.14, 22.1], [-4.37, 6.16, 24.21], [-4.24, 9.2, 24.32], [-2.13, 9.23, 26.42], [-2.05, 6.21, 26.76], [-4.26, 6.23, 28.76], [-4.64, 9.21, 28.69], [0.0, 0.2, 7.02], [-0.0, 2.99, 6.98], [2.17, 3.08, 8.92], [-6.52, 6.14, 8.95], [0.0, 0.03, 11.33], [0.0, 3.04, 11.33], [2.17, 3.07, 13.41], [-6.52, 6.14, 13.41], [0.0, 0.0, 15.59], [0.0, 3.07, 15.59], [2.17, 3.07, 17.76], [-6.52, 6.14, 17.76], [0.0, 0.0, 19.93], [0.0, 3.07, 19.93], [2.17, 3.07, 22.1], [-6.52, 6.14, 22.1], [4.33, 6.16, 24.25], [0.01, 3.07, 24.16], [2.08, 3.05, 26.51], [-6.45, 6.12, 26.5], [4.27, 6.13, 28.32], [0.02, 2.95, 28.49], [0.0, 6.34, 7.02], [-0.0, 9.13, 6.98], [-2.18, 3.08, 8.92], [2.17, 6.14, 8.95], [0.0, 6.17, 11.33], [0.0, 9.18, 11.33], [-2.17, 3.07, 13.41], [2.17, 6.14, 13.41], [0.0, 6.14, 15.59], [-4.35, 3.07, 15.59], [-2.17, 3.07, 17.76], [2.17, 6.14, 17.76], [0.0, 6.14, 19.93], [-4.35, 3.07, 19.93], [-2.17, 3.07, 22.1], [2.17, 6.14, 22.1], [-0.01, 6.15, 24.24], [-0.07, 9.23, 24.29], [-2.08, 3.08, 26.55], [2.09, 6.16, 26.25], [0.14, 6.19, 28.71], [-3.96, 3.02, 28.73], [-6.87, 8.15, 50.62], [-4.3, 7.13, 50.24], [-6.13, 6.57, 49.98], [-1.33, 5.83, 50.19], [-3.09, 5.61, 49.72], [-5.23, 4.91, 49.88], [-5.17, 9.89, 49.29], [-0.8, 9.22, 49.2], [-2.58, 8.88, 48.97], [-4.28, 8.38, 48.74], [-6.01, 7.48, 48.4], [-3.19, 6.33, 48.06], [1.74, 3.31, 47.17], [-4.27, 8.41, 46.84], [-6.07, 7.73, 46.56], [-1.21, 7.03, 46.28], [-2.96, 6.66, 46.16], [-5.18, 6.11, 46.05], [-2.92, 4.88, 45.66], [-5.15, 4.31, 45.51], [-2.55, 10.09, 45.4], [-4.24, 9.42, 45.17], [-6.02, 8.7, 44.94], [-3.37, 7.68, 44.6], [-4.8, 4.47, 43.6], [-4.32, 9.6, 43.27], [-6.11, 8.87, 43.04], [-1.27, 8.2, 42.81], [-3.02, 7.84, 42.69], [-5.24, 7.27, 42.55], [-2.98, 6.06, 42.13], [-5.2, 5.49, 41.98], [-0.44, 5.13, 41.86], [-2.12, 4.46, 41.63], [2.61, 3.73, 41.41], [-3.43, 8.86, 41.07], [-4.86, 5.65, 40.07], [-2.21, 4.64, 39.74], [2.53, 3.91, 39.51], [-1.33, 9.38, 39.28], [-3.08, 9.02, 39.16], [-5.3, 8.45, 39.02], [-3.04, 7.24, 38.59], [-5.26, 6.67, 38.45], [-0.5, 6.31, 38.33], [-2.18, 5.64, 38.1], [-3.97, 4.91, 37.87], [-3.49, 10.04, 37.54], [-4.91, 6.83, 36.54], [-2.27, 5.81, 36.2], [-4.05, 5.09, 35.98], [0.79, 4.42, 35.75], [-3.14, 10.2, 35.63], [-5.36, 9.64, 35.49], [-3.09, 8.4, 35.1], [-5.32, 7.86, 34.92], [-0.53, 7.47, 34.81], [-2.21, 6.8, 34.63], [-4.04, 6.08, 34.35], [-1.34, 5.06, 33.98], [-4.97, 8.09, 33.02], [-2.31, 6.98, 32.8], [-4.09, 6.23, 32.49], [-5.77, 5.66, 32.19], [-1.04, 5.31, 32.04], [-3.21, 4.67, 31.85], [-3.08, 9.62, 31.46], [-5.27, 9.02, 31.33], [-0.56, 8.65, 31.52], [-2.24, 7.98, 31.31], [-3.98, 7.31, 30.93], [-1.48, 6.43, 30.5], [-0.35, 8.15, 50.62], [2.22, 7.13, 50.24], [0.39, 6.57, 49.98], [-7.85, 5.83, 50.19], [3.43, 5.61, 49.72], [1.29, 4.91, 49.88], [-3.0, 3.74, 49.29], [1.37, 3.07, 49.2], [-0.4, 2.74, 48.97], [-2.11, 2.23, 48.74], [0.51, 7.48, 48.4], [3.33, 6.33, 48.06], [-0.43, 9.46, 47.17], [-2.09, 2.27, 46.84], [0.44, 7.73, 46.56], [-7.73, 7.03, 46.28], [3.56, 6.66, 46.16], [1.34, 6.11, 46.05], [-5.1, 11.02, 45.66], [1.37, 4.31, 45.51], [-0.38, 3.95, 45.4], [-2.06, 3.28, 45.17], [0.5, 8.7, 44.94], [-1.2, 1.54, 44.6], [1.72, 4.47, 43.6], [-2.15, 3.46, 43.27], [0.41, 8.87, 43.04], [0.9, 2.06, 42.81], [-0.85, 1.7, 42.69], [1.27, 7.27, 42.55], [3.54, 6.06, 42.13], [1.31, 5.49, 41.98], [-6.96, 5.13, 41.86], [-4.29, 10.6, 41.63], [-3.91, 3.73, 41.41], [-1.26, 2.72, 41.07], [1.66, 5.65, 40.07], [-4.38, 10.78, 39.74], [-3.99, 3.91, 39.51], [0.84, 3.24, 39.28], [-0.91, 2.87, 39.16], [-3.13, 2.31, 39.02], [-0.87, 1.09, 38.59], [1.25, 6.67, 38.45], [-7.02, 6.31, 38.33], [-4.35, 11.78, 38.1], [2.55, 4.91, 37.87], [-1.32, 3.9, 37.54], [1.6, 6.83, 36.54], [-4.44, 11.96, 36.2], [2.47, 5.09, 35.98], [-5.73, 4.42, 35.75], [-0.97, 4.05, 35.63], [-3.18, 3.5, 35.47], [-0.91, 2.25, 35.1], [1.22, 7.86, 34.92], [-7.06, 7.47, 34.81], [-0.05, 0.65, 34.59], [2.49, 6.08, 34.32], [-3.54, 11.22, 33.98], [1.59, 8.04, 33.02], [-0.12, 0.89, 32.71], [2.43, 6.3, 32.42], [0.73, 5.67, 32.12], [-3.19, 11.46, 32.02], [-5.37, 10.84, 31.83], [-0.96, 3.5, 31.46], [-3.14, 2.83, 31.35], [1.65, 2.56, 31.2], [-0.07, 1.87, 31.13], [2.49, 7.39, 30.83], [-7.93, 6.4, 30.5]], "largest_force_eV_per_A": 0.073}, "notes_on_the_results": {"warnings": ["Spin–orbit coupling may close or invert PbSe's gap, so its edges may be out by a few tenths of an eV.", "The comparison with measurements had no search of the whole zone, and took every spin–orbit shift from r²SCAN, so it doesn't test how the edges of PbSe are found here."]}, "run_times": ["structure search with the learned potential PET-MAD and D3 (210 atoms): 541 s on 16 vCPUs (Intel Xeon).", "r²SCAN+rVV10 potentials and edges of a bulk crystal in our DFT code, 2 runs (2 to 12 atoms): 4 to 6 s each on 16 vCPUs (AMD EPYC).", "HSE06 band edges of a bulk crystal in our DFT code, 2 runs (2 to 12 atoms): 6 to 10 s each on 16 vCPUs (AMD EPYC).", "r²SCAN+rVV10 relaxation of a slab in our DFT code, 3 runs (66 to 210 atoms): 54 to 1,242 s each on 16 vCPUs (Intel Xeon).", "r²SCAN+rVV10 single point of a slab in our DFT code, 3 runs (66 to 210 atoms): 58 to 382 s each on 16 vCPUs (Intel Xeon).", "HSE06 band edges of PbSe, at listed points and over the zone, in our DFT code (2 atoms): 9 s on 16 vCPUs (Intel Xeon).", "HSE06 band edges of PbSe over the zone, without and with spin–orbit coupling, each started from r²SCAN, in our DFT code (2 atoms): 41 s on 16 vCPUs (Intel Xeon).", "HSE06 band edges of AlNbO₄, at listed points and over the zone, in our DFT code (12 atoms): 16 s on 16 vCPUs (Intel Xeon)."]}